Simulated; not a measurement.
{"film": "amorphous In–Ga–Zn oxide (In:Ga:Zn = 1:3:6)", "defect": "an oxygen vacancy", "series": "Oxygen vacancies in amorphous In–Ga–Zn oxide (In:Ga:Zn = 1:3:6), from site to site", "method": "Plane-wave PAW DFT in our DFT code, at the one k-point (¼, ¼, ¼) and at the film's own fixed lattice. r²SCAN found the structures, with the middle of a smooth cutoff at 330 eV in the searches and then at 540 eV. HSE06, DD-PBE0 and HISS are single points at those structures, at 510 eV. DD-PBE0 has 1/ε∞ = 0.288 of exact exchange, by the film's calculated ε∞, and HISS is a double range-separated hybrid. An even number of electrons was relaxed without spin, and then tested for a lower magnetic state in r²SCAN, but in the hybrids only at saddles with a narrow gap. \"HSE06, relaxed\" is no single point, but has each structure converged again in HSE06. At each charge DFT relaxed starting structures about the site, and for a full shell that stayed there a learned potential proposed more. The lowest form at the site was taken, which needn't be the lowest in the cell. Where hops were searched, it then settled, step by step, into any lower minimum that it reaches with its electrons kept, either over less than 0.2 eV or, if that minimum is no hop away, by a way no higher than its lowest hop. Values are for the settled form unless they say otherwise. A vacancy lies at that O site of the perfect film which is left over when all O are matched to those by the least movement, so it can move while trapped electrons stay on some of the same metals. An ionised one often settles at another site, and its main level then includes that move. Annealing, which wasn't done, would let an ionised one find lower sites and the glass close up further about it, and so raise its levels. A hop moves an O or H by over 1.5 Å to another site, or changes what an H is bonded to. It keeps any trapped electrons at every minimum and saddle on its way, and in r²SCAN has a barrier back of at least 0.15 eV. Its barrier is r²SCAN's highest saddle over the start, with no zero-point energy or correction for images. Where it has several, those within 0.1 eV of that one were tested too, and some lower ones, as where its prefactor is large. Its rate adds the waiting time over any of them that lengthens the wait by a quarter or more in some method. An untested one may still be the slowest. A rate is along that one way, and counts no time in any minimum but the start. A hop's end may fall further. A single hop may be undone, so these aren't the activation energies of diffusion. Climbing-image nudged elastic bands (NEBs) ran towards the likeliest neighbouring minima. A saddle was sought at each hump, and any that converged was relaxed down both sides, until saddles, or NEBs with no hump, joined the two ends, or a few rounds had run. The lowest hops found are given, with each sort of end in turn. Rates are from harmonic transition-state theory with quantum modes and no thermal expansion, times Skodje and Truhlar's tunnelling factor for a parabolic barrier. A prefactor is one saddle's rate divided by exp(−barrier/kT), so it includes the zero-point energy, which the barrier leaves out. Every method's rate has r²SCAN's prefactor, in which any other mode within 15 cm⁻¹ of zero counts as 15. The modes are the whole cell's, at the lower cutoff. Structures and charges are r²SCAN's. In, Ga and Zn count as bonded to O within 2.65, 2.35 and 2.5 Å, and to H within 2.45, 2.2 and 2.25. A bond to O is broken or made if it passes that by 0.15 Å on both sides. Coordinates are in Å from the O, the vacant site, the H or the middle of two H.", "film's_making": "The film is modelled by 8 cubic, periodic and stoichiometric cells of 154 atoms, with no surface and no hydrogen of their own. A learned potential cooled each from a melt, at 10 K/ps from 1,900 to 700 K, at no pressure. r²SCAN relaxed the cells to zero pressure, though a cube keeps a shear stress of about 1 GPa, and aged them: it put a vacancy (neutral, and +2) or a proton at each O, or a hydride beside each metal atom, relaxed, undid that and relaxed again, and kept any form that was over 0.04 eV lower with no O–O or metal–metal bond. A wider search can still find lower ones. A sputtered or ALD film isn't made so, and its structure may differ.", "known_errors": "At 34 sites r²SCAN's search was repeated with twice the effort and another seed. Of their 50 lowest barriers, 37 stayed within 0.05 eV. The rest moved by a median of 24%, and three several-fold, mostly as the defect began in another form. At the full cutoff and with opposite finite differences, 12 hops' r²SCAN prefactors moved by 0.08 of a decade (root mean square; 20%), but the harmonic approximation itself wasn't tested. Converged again in cells eight times as large, in r²SCAN at the lower cutoff, 61 barriers moved by 0.10 eV (root mean square; 12% of their mean), and most where the defect rearranges the film widely. Nine more had saddles whose filled level lay over r²SCAN's conduction edge or within 0.3 eV of it, and at least four of those ionised. Even with their electrons kept at the defect, the nine fell by 25% on average (17% in HSE06 at those structures), and two by over 75%. At the same structures, 31 r²SCAN barriers differed in VASP by 0.05 eV (root mean square; 6%). Against the RPA at the same structures, 36 barriers of defects with H were on average 12% lower in r²SCAN, and 7 to 8% in HSE06 and DD-PBE0, while HISS's scattered by 12%. For 24 of bare vacancies, the root mean square difference was 5% in HSE06 and DD-PBE0, 10% in r²SCAN and 14% in HISS. ", "lab_check": "We found no measured barrier or rate that is known to be this defect's, so these values are unchecked. Models of films' anneals and transistors' drift that were built on like calculations have missed their tests against measurements.", "cell": {"atoms": "In7 Ga21 Zn42 O84", "side_Å": 12.47, "film's_density_g/cm³": 5.44}, "site": "cell 4, site 107 (GaZn3), an O that was chosen at random, apart from its cell's others", "charges": [{"charge": "+2", "start": {"vacant_O_site_in_the_perfect_film": {"its_metals_(and_how_many_O_each_has)": "Zn at 1.97 Å (4 O), Zn at 2.00 Å (4 O), Zn at 2.01 Å (4 O), Ga at 2.05 Å (5 O)", "Bader_charge_e": -1.28, "electron's_potential_energy_over_the_mean_at_O_eV": -0.46}}, "search": "12 relaxations at neighbouring places, 46 NEBs and 44 saddles", "hops": [{"hop": "the vacancy moves", "saddles_on_the_way": 4, "at_the_highest": "a rearrangement on the way", "film's_change": {"furthest_move": "O by 1.93 Å", "move_over_0.5_Å": "7 O, 5 Zn and 1 Ga", "bonds_broken": "1 In–O, 1 Ga–O and 8 Zn–O", "bonds_made": "1 Ga–O and 8 Zn–O"}, "saddle": {"its_unstable_mode_moves_most": "O", "moving_O's_metals": "Ga at 1.81 Å (4 O), Zn at 1.86 Å (4 O), Zn at 1.99 Å (4 O)", "atoms_within_3.5_Å_of_the_moving_O_xyz": "O 0.00 0.00 0.00; Ga 0.56 -0.38 1.68; Zn -1.72 0.60 -0.36; Zn 1.41 0.75 -1.18; Zn -1.35 -2.11 -1.32; O 2.28 -0.95 1.44; O -0.90 -1.12 2.53; O 2.16 2.04 0.08; O 0.36 1.63 -2.48; O 2.52 -0.70 -1.83; O -3.14 -0.17 0.80; O -2.65 -0.76 -1.78; O 0.24 -2.55 -2.11; O 1.01 0.86 3.08; Zn 2.86 -1.81 -0.17; O -2.27 2.07 -1.43; Ga -2.48 -1.63 1.72; Zn 0.76 3.37 0.12", "imaginary_wavenumber_cm⁻¹": 63}, "end": {"metals_about_the_emptied_site": "InGaZn2"}, "end_over_the_start_eV": {"r²SCAN": 0.04, "HSE06": 0.04, "DD-PBE0": 0.11, "HISS": 0.29, "HSE06, relaxed": 0.03}, "barrier_eV": {"r²SCAN": 0.69, "HSE06": 0.7, "DD-PBE0": 0.71, "HISS": 0.69, "HSE06, relaxed": 0.7}, "barrier's_range_across_methods": {"eV": 0.02, "percent_of_their_mean": 2}, "zero-point_change_eV": 0.0, "rates": {"100 °C": {"prefactor_THz": 5.8, "log10_of_the_rate_per_second": {"r²SCAN": 3.5, "HSE06": 3.3, "DD-PBE0": 3.2, "HISS": 3.4, "HSE06, relaxed": 3.3}, "range_in_decades": 0.2}, "250 °C": {"prefactor_THz": 6.2, "log10_of_the_rate_per_second": {"r²SCAN": 6.2, "HSE06": 6.0, "DD-PBE0": 6.0, "HISS": 6.1, "HSE06, relaxed": 6.0}, "range_in_decades": 0.2}, "400 °C": {"prefactor_THz": 6.5, "log10_of_the_rate_per_second": {"r²SCAN": 7.7, "HSE06": 7.6, "DD-PBE0": 7.5, "HISS": 7.6, "HSE06, relaxed": 7.6}, "range_in_decades": 0.1}}}, {"hop": "the vacancy moves", "saddles_on_the_way": 4, "at_the_highest": "a rearrangement on the way", "film's_change": {"furthest_move": "O by 3.52 Å", "move_over_0.5_Å": "12 O, 6 Zn, 1 Ga and 1 In", "bonds_broken": "3 In–O, 5 Ga–O and 11 Zn–O", "bonds_made": "3 In–O, 2 Ga–O and 10 Zn–O"}, "saddle": {"its_unstable_mode_moves_most": "Zn", "moving_O's_metals": "Zn at 1.87 Å (3 O), Ga at 2.05 Å (5 O), In at 2.23 Å (6 O)", "atoms_within_3.5_Å_of_the_moving_O_xyz": "O 0.00 0.00 0.00; Zn -1.72 -0.74 -0.11; Ga 0.27 1.58 1.28; In 1.58 -1.27 0.94; Zn 0.31 -0.02 -2.57; O 1.76 0.54 2.05; O -1.51 2.13 1.14; O 0.83 -2.89 -0.40; O 2.90 -0.65 -0.67; O 1.50 2.66 0.48; O 1.77 1.17 -2.33; Zn -1.53 -1.25 2.51; O -2.03 -2.31 0.98; O 0.43 -1.85 2.77; In 2.89 1.62 -0.70", "imaginary_wavenumber_cm⁻¹": 88}, "end": {"metals_about_the_emptied_site": "GaZn3"}, "end_over_the_start_eV": {"r²SCAN": -0.93, "HSE06": -1.09, "DD-PBE0": -1.08, "HISS": -1.21, "HSE06, relaxed": -1.09}, "barrier_eV": {"r²SCAN": 0.77, "HSE06": 0.77, "DD-PBE0": 0.88, "HISS": 1.12, "HSE06, relaxed": 0.77}, "barrier's_range_across_methods": {"eV": 0.35, "percent_of_their_mean": 40}, "zero-point_change_eV": -0.12, "other_saddles_that_slow_it": [{"over_r²SCAN's_highest_eV": {"r²SCAN": -0.08, "HSE06": -0.07, "DD-PBE0": -0.17, "HISS": -0.42}, "imaginary_wavenumber_cm⁻¹": 63, "zero-point_change_eV": 0.0, "prefactor_THz": {"100 °C": 5.8, "250 °C": 6.2, "400 °C": 6.5}}, {"over_r²SCAN's_highest_eV": {"r²SCAN": -0.3, "HSE06": -0.28, "DD-PBE0": -0.35, "HISS": -0.47}, "imaginary_wavenumber_cm⁻¹": 108, "zero-point_change_eV": -0.06, "prefactor_THz": {"100 °C": 93.0, "250 °C": 76.0, "400 °C": 69.0}}], "rates": {"100 °C": {"prefactor_THz": 10000.0, "log10_of_the_rate_per_second": {"r²SCAN": 3.5, "HSE06": 3.3, "DD-PBE0": 3.2, "HISS": 0.9, "HSE06, relaxed": 3.3}, "range_in_decades": 2.5}, "250 °C": {"prefactor_THz": 6700.0, "log10_of_the_rate_per_second": {"r²SCAN": 6.2, "HSE06": 6.0, "DD-PBE0": 6.0, "HISS": 5.0, "HSE06, relaxed": 6.1}, "range_in_decades": 1.1}, "400 °C": {"prefactor_THz": 5600.0, "log10_of_the_rate_per_second": {"r²SCAN": 7.6, "HSE06": 7.5, "DD-PBE0": 7.5, "HISS": 7.2, "HSE06, relaxed": 7.6}, "range_in_decades": 0.5}}, "notes": ["Its prefactor is unusually large, as the modes are much softer at the saddle. The harmonic rate may be too high.", "Its rates count the other saddles given too, while the barrier and the prefactor beside them are those of r²SCAN's highest alone. A height over it is from single points at both saddles, as the search left them, with spin tested only at a narrow gap. Relaxed HSE06 takes HSE06's."]}, {"hop": "the vacancy moves", "saddles_on_the_way": 5, "at_the_highest": "a rearrangement on the way", "film's_change": {"furthest_move": "O by 2.82 Å", "move_over_0.5_Å": "10 O, 10 Zn, 1 In and 2 Ga", "bonds_broken": "1 In–O, 1 Ga–O and 11 Zn–O", "bonds_made": "1 In–O, 1 Ga–O and 9 Zn–O"}, "saddle": {"its_unstable_mode_moves_most": "Zn", "moving_O's_metals": "Ga at 1.83 Å (4 O), Zn at 1.91 Å (4 O), Zn at 2.03 Å (4 O)", "atoms_within_3.5_Å_of_the_moving_O_xyz": "O 0.00 0.00 0.00; Ga 1.59 -0.88 0.21; Zn -0.01 1.41 1.29; Zn -1.55 0.31 -1.28; O -1.95 -1.62 -1.34; O 1.59 -1.30 2.01; O 1.82 2.24 -0.78; Zn -1.79 -2.44 0.29; O -0.66 3.01 0.33; O -0.82 0.73 2.96; O -0.63 1.85 -2.52; Ga 0.24 2.96 -1.31; O 2.00 -2.55 -0.52; O 3.29 0.02 -0.02; O -3.05 1.37 -0.67; Zn 0.24 -0.89 3.32", "imaginary_wavenumber_cm⁻¹": 58}, "end": {"metals_about_the_emptied_site": "InZn3"}, "end_over_the_start_eV": {"r²SCAN": 0.55, "HSE06": 0.5, "DD-PBE0": 0.59, "HISS": 0.71, "HSE06, relaxed": 0.5}, "barrier_eV": {"r²SCAN": 0.93, "HSE06": 0.92, "DD-PBE0": 1.03, "HISS": 1.19, "HSE06, relaxed": 0.92}, "barrier's_range_across_methods": {"eV": 0.27, "percent_of_their_mean": 27}, "zero-point_change_eV": -0.09, "other_saddles_that_slow_it": [{"over_r²SCAN's_highest_eV": {"r²SCAN": -0.24, "HSE06": -0.22, "DD-PBE0": -0.32, "HISS": -0.51}, "imaginary_wavenumber_cm⁻¹": 63, "zero-point_change_eV": 0.0, "prefactor_THz": {"100 °C": 5.8, "250 °C": 6.2, "400 °C": 6.5}}], "rates": {"100 °C": {"prefactor_THz": 1700.0, "log10_of_the_rate_per_second": {"r²SCAN": 2.6, "HSE06": 2.7, "DD-PBE0": 1.3, "HISS": -0.9, "HSE06, relaxed": 2.7}, "range_in_decades": 3.6}, "250 °C": {"prefactor_THz": 1200.0, "log10_of_the_rate_per_second": {"r²SCAN": 5.9, "HSE06": 5.8, "DD-PBE0": 5.1, "HISS": 3.6, "HSE06, relaxed": 5.8}, "range_in_decades": 2.3}, "400 °C": {"prefactor_THz": 1100.0, "log10_of_the_rate_per_second": {"r²SCAN": 7.5, "HSE06": 7.5, "DD-PBE0": 7.1, "HISS": 6.1, "HSE06, relaxed": 7.5}, "range_in_decades": 1.4}}, "notes": ["Its prefactor is unusually large, as the modes are much softer at the saddle. The harmonic rate may be too high.", "Its rates count the other saddle given too, while the barrier and the prefactor beside them are those of r²SCAN's highest alone. A height over it is from single points at both saddles, as the search left them, with spin tested only at a narrow gap. Relaxed HSE06 takes HSE06's."]}]}, {"charge": "0", "start": {"vacant_O_site_in_the_perfect_film": {"its_metals_(and_how_many_O_each_has)": "Zn at 1.97 Å (4 O), Zn at 2.00 Å (4 O), Zn at 2.01 Å (4 O), Ga at 2.05 Å (5 O)", "Bader_charge_e": -1.28, "electron's_potential_energy_over_the_mean_at_O_eV": -0.46}, "trapped_electrons": {"of_the_highest_filled_level": "Zn with 3 O has 17% (and gains 0.54 e), Zn with 3 O has 14% (and gains 0.42 e), Zn with 3 O has 11% (and gains 0.30 e)", "closest_of_those_metals": "Zn–Zn at 2.50 Å, against 3.39 in the perfect film"}}, "search": "13 relaxations at neighbouring places, 32 NEBs and 34 saddles", "ionising": "It can give electrons to the conduction band. In r²SCAN the lowest such way found has its top 1.56 eV over the start. That is only an upper bound, and has no rate, since the band lies well over its true edge at this k-point.", "hops": "None with a converged saddle and its electrons trapped all the way was found within about 3.5 eV, which doesn't show that there is none."}], "note_on_the_runs": "A run of rough relaxations has up to four, with the time of all and the steps of the longest.", "run_times": ["rough r²SCAN relaxations of a search, in our DFT code, 7 runs (153 atoms): 55 to 419 s each on 8 vCPUs (AMD EPYC, Intel Xeon).", "rough r²SCAN bands, with their saddles and descents, in our DFT code, 78 runs (153 atoms): 81 to 1,634 s each on 8 vCPUs (AMD EPYC, Intel Xeon).", "r²SCAN saddle search and single point, in our DFT code, 5 runs (153 atoms): 191 to 333 s each on 8 vCPUs (AMD EPYC).", "single points in HSE06, DD-PBE0, HISS, with the search for lower states, in our DFT code, 6 runs (153 atoms): 33 to 55 s each on one H200.", "HSE06 saddle search and single point, in our DFT code, 3 runs (153 atoms): 25 to 28 s each on one H200.", "r²SCAN relaxation and single point, in our DFT code, 3 runs (153 atoms): 174 to 238 s each on 8 vCPUs (AMD EPYC).", "HSE06 relaxation and single point, in our DFT code, 3 runs (153 atoms): 18 to 25 s each on one H200.", "the whole cell's rough r²SCAN force constants, by finite differences, in our DFT code, 4 runs (153 atoms): 131 to 176 s each on one H200.", "single points in r²SCAN, HSE06, DD-PBE0, HISS, with the search for lower states, in our DFT code, 5 runs (153 atoms): 37 to 48 s each on one H100.", "the whole cell's rough r²SCAN force constants, by finite differences, in our DFT code, 2 runs (153 atoms): 165 to 169 s each on one H100."]}